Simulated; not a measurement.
{"reaction": "Ga(C2H5)3 + N2H4 → Ga(NH2NH)(C2H5)2 + C2H6", "what": "Protolysis in the gas: the NH2NH of N2H4 takes the place of C2H5 on Ga, and that leaves with its H.", "about": "One reaction of two uncharged molecules in the gas. The first is a precursor for atomic layer or chemical vapour deposition, a fragment of one or the product of its earlier exchanges, and the other a co-reactant, etchant, by-product or radical that it may meet. Such reactions run where doses overlap, and are only analogues of those on a surface. The reaction was listed by rule, so the same pair may react faster in another way, and its molecules may never have been made. Each is taken as a monomer, though some, such as BH3 and many of Al's, dimerise. Formulas show which atoms are joined, and no multiple bonds.", "method": {"program": "PySCF 2.15.1, in Gaussian basis sets with density fitting. Elements beyond Kr have scalar-relativistic core potentials, and lighter ones no relativity.", "search": "The learned potential OrbMol-v2 searched each molecule's shapes, conformers and spins. It sought the path from random guesses with the bonds half made, and by drawing the free molecules together, and followed each saddle down on both sides. Isomers of one complex are taken to interconvert freely.", "structures": "The lowest few forms of each molecule and the lowest path's saddles were relaxed in ωB97X-D3(BJ), in def2-TZVP with def2-SVP on C and H. So were that path's intermediates, and the reactants' complex and the deepest one where the potential binds them by over 34 kJ/mol, in one whole spin. That functional also gave the harmonic vibrations (by finite differences), the dipoles, the Mayer bond orders and the Hirshfeld charges, whose free atoms are spherical, spin-restricted Hartree–Fock ones.", "energies": "Single points on those structures in def2-TZVPD, with no counterpoise correction. ωB97M-V is the main method, and each molecule has the spin that is lowest in it. Open shells are unrestricted, and so is a singlet saddle, pair's complex or molecule with a partly filled d shell, where ωB97X-D3(BJ) finds that lower. Those states were tested for stability only in that functional, from which the others start. The d⁰ molecules of Cr, Ru and Os were tested too, unless a doubt says otherwise, but are taken as open shells only where all four functionals prefer that by 8 kJ/mol or more, since exact exchange favours it. Other singlet molecules are restricted and untested. r²SCAN has no exact exchange, and usually puts barriers too low. Spin–orbit coupling is left out, but for the levels of free O, OH and halogen atoms, which are from separate first-order PBE0 runs in our DFT code.", "CCSD(T)": "On restricted Hartree–Fock orbitals with a frozen core, in def2-TZVPP, plus MP2's change on going to def2-QZVPP. It isn't extrapolated to a complete basis. Transition metals' outer s and p shells, and the d shells of Ga to Br and In to I, are correlated in these valence bases with no counterpoise correction, which overbinds their saddles and complexes (by up to 26 kJ/mol, or 39%, in a few tests in MP2).", "thermal_terms": "Ideal gases at 1 bar, of rigid rotors with unscaled harmonic vibrations, each in one conformer. The entropy of modes under about 100 cm⁻¹ is damped by Grimme's formula. All the methods share these terms.", "rates": "Transition-state theory from the free reactants over each saddle, with Eckart's tunnelling. That is in series with their meeting, as hard spheres 5 Å across, and with the products' parting, by detailed balance with such a meeting (or for a single product, with its falling apart at kT/h). They're forward rates, in the limit of high pressure, with any complex in a steady state. An error of 10 kJ/mol changes one eightfold at 300 °C. The shared entropies' error can be tenfold too, and isn't in the spread."}, "known_errors": ["Against measurements on small molecules, ωB97M-V missed three of our five marks. Its reaction enthalpies are off by 7 kJ/mol on average (8%) in 27 cases with no transition metal, which passed, and by 20 (24%) in 14 with one, which missed. Its 16 rates of abstraction are off threefold on average, which passed. Its 12 other rates are off twentyfold, and their changes between like cases by 106%, which missed. The worst are its only two of transition metals: Ti(NMe2)4 with NH3 is ten million times too slow, for no known reason, and Fe(CO)4 with H2, which changes spin, 20,000 times too fast. Its 20 activation energies are off by 7 kJ/mol (42%), which missed. In that order CCSD(T), which lacks that Ti case, is off by 6%, 16%, elevenfold, eightfold and 21%. Four more cases have no calculated rate. Nearly all the rates are of silanes and germanes, and none is of Mo, W, Ru, Rh or Ir, nor of an exchange between centres, a silylation, an addition to an oxo or a transfer of O.", "In 47 random cases with a rate, most of them small, a separate search from other random starts gave one over ten times higher in 1 (2%), by 300,000 times, and over ten times lower in 2.", "DFT refines only the potential's lowest saddle for a stage, unless that fails. "], "molecules": {"Ga(C2H5)3": {"spin": "singlet", "reacting_bonds": ["Ga–C 1.98 Å, order 1.01"], "charges_e": ["Ga +0.50"], "dipole_D": 0.0, "symmetry_number": 3}, "N2H4": {"spin": "singlet", "reacting_bonds": ["H–N 1.02 Å, order 0.99"], "dipole_D": 2.04, "symmetry_number": 2}, "Ga(NH2NH)(C2H5)2": {"spin": "singlet", "reacting_bonds": ["Ga–N 1.83 Å, order 1.13"], "charges_e": ["Ga +0.50"], "dipole_D": 1.33, "symmetry_number": 1}, "C2H6": {"spin": "singlet", "reacting_bonds": ["H–C 1.10 Å, order 0.98"], "dipole_D": 0.0, "symmetry_number": 6}}, "reaction_enthalpy_at_298_K_kJ_mol": {"ωB97M-V": -69.4, "PW6B95-D3(BJ)": -72.1, "PBE0-D3(BJ)": -67.6, "r²SCAN-D4": -74.8, "CCSD(T)": -71.1, "range": "7.2 kJ/mol, 10% of their mean size", "signs": "agree"}, "of_which_zero_point_kJ_mol": 1.3, "reaction_entropy_at_298_K_J_mol_K": -11.5, "ωB97M-V_reaction_free_energy_at_1_bar_kJ_mol": {"100 °C": -65.4, "200 °C": -64.8, "300 °C": -64.2, "400 °C": -63.6}, "paths": [{"whole_spin": "singlet", "tries": 208, "path": "The lowest found. A lower one may exist.", "stages": [{"saddle_between": "the reactants' complex and the products' complex, by descents on the potential, whose saddle is like this one", "imaginary_mode_cm-1": "1564i", "enthalpy_over_the_free_reactants_at_298_K_kJ_mol": {"ωB97M-V": 60.2, "PW6B95-D3(BJ)": 59.7, "PBE0-D3(BJ)": 48.5, "r²SCAN-D4": 39.3, "range": "20.9 kJ/mol, 40% of their mean size", "signs": "agree"}, "of_which_zero_point_kJ_mol": -4.0, "entropy_at_298_K_J_mol_K": -172.1, "parting": ["Ga–C 2.26 Å, order 0.51", "H–N 1.33 Å, order 0.40"], "forming": ["Ga–N 2.01 Å, order 0.62; summed over that group's 2 donor atoms, 0.66", "H–C 1.42 Å, order 0.43"], "other_bonds_between_the_two": ["Ga–H 1.84 Å, order 0.15"], "charge_on_the_first_reactants_atoms_e": 0.01, "structure_Å": "Ga 0.00 0.00 0.00; C 0.85 -2.09 -0.06; H 0.24 -3.00 -0.19; H 1.06 -1.78 -1.11; C 2.17 -2.40 0.65; H 2.00 -2.73 1.69; H 2.76 -3.19 0.15; H 2.81 -1.50 0.70; C -1.46 0.12 -1.32; H -1.10 0.68 -2.19; H -2.26 0.75 -0.89; C -2.04 -1.23 -1.77; H -2.87 -1.11 -2.49; H -2.44 -1.81 -0.92; H -1.28 -1.86 -2.25; C 1.56 1.19 0.20; H 2.13 0.90 1.10; H 1.19 2.21 0.39; C 2.48 1.17 -1.03; H 2.88 0.16 -1.22; H 1.93 1.47 -1.94; H 3.34 1.85 -0.93; N -2.04 -1.07 1.95; H -2.18 -2.05 1.71; H -2.62 -0.53 1.31; N -0.67 -0.73 1.75; H -0.29 -0.40 2.62; H 0.06 -1.55 0.99"}], "lowest_complexes_found": [{"what": "the reactants' complex", "enthalpy_over_the_free_reactants_at_298_K_kJ_mol": {"ωB97M-V": -78.9, "PW6B95-D3(BJ)": -74.1, "PBE0-D3(BJ)": -77.5, "r²SCAN-D4": -81.8, "range": "7.7 kJ/mol, 10% of their mean size", "signs": "agree"}, "entropy_at_298_K_J_mol_K": -168.0, "parting": ["Ga–C 2.00 Å, order 0.98", "H–N 1.01 Å, order 0.99"], "forming": ["Ga–N 2.18 Å, order 0.39", "H–C 2.62 Å, order 0.00"], "charge_on_the_first_reactants_atoms_e": -0.25}]}], "rates": {"°C": [100, 200, 300, 400], "log10_rate_constant_cm3_per_molecule_and_s": {"ωB97M-V": [-23.0, -21.3, -20.1, -19.2], "PW6B95-D3(BJ)": [-22.9, -21.2, -20.1, -19.2], "PBE0-D3(BJ)": [-21.3, -20.0, -19.0, -18.3], "r²SCAN-D4": [-20.1, -19.0, -18.2, -17.6], "range": [2.9, 2.3, 1.9, 1.6]}, "ωB97M-V_log10_chance_per_collision": [-13.6, -12.0, -10.8, -10.0], "ωB97M-V_limited_at_300_°C_by": "a saddle", "ωB97M-V_tunnelling_factor_at_the_highest_saddle": [7.0, 3.0, 2.0, 1.7]}, "run_times": ["search over shapes, conformers and spins, with the learned potential OrbMol-v2, 4 runs (6 to 22 atoms): 12 to 93 s each on 4 vCPUs (AMD EPYC, Intel Xeon).", "ωB97X-D3(BJ) relaxations and vibrations, and single points in four functionals, in PySCF, 2 runs (20 to 22 atoms): 920 to 941 s each on 8 vCPUs (AMD EPYC).", "ωB97X-D3(BJ) relaxations and vibrations, and single points in four functionals, in PySCF, 2 runs (6 to 8 atoms): 34 to 35 s each on 4 vCPUs (AMD EPYC).", "search for a reaction's path, with the learned potential OrbMol-v2, 2 runs (28 atoms): 1,215 to 1,428 s each on 16 vCPUs (AMD EPYC).", "ωB97X-D3(BJ) saddle search and vibrations, and single points in four functionals, in PySCF (28 atoms): 5,034 s on 8 vCPUs (AMD EPYC).", "ωB97X-D3(BJ) relaxation of a complex, its vibrations, and single points in four functionals, in PySCF (28 atoms): 2,875 s on 8 vCPUs (AMD EPYC).", "CCSD(T) in a triple-zeta basis, and MP2 in that and a quadruple-zeta one, in PySCF, 2 runs (20 to 22 atoms): 3,683 to 4,328 s each on 32 vCPUs (AMD EPYC, Intel Xeon).", "CCSD(T) in a triple-zeta basis, and MP2 in that and a quadruple-zeta one, in PySCF, 2 runs (6 to 8 atoms): 22 to 32 s each on 4 vCPUs (AMD EPYC, Intel Xeon)."]}